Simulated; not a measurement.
{"formula": "Fr2RbCuF6", "space_group": "Fm-3m", "property": "orbital make-up of the electronic states", "method": {"name": "r²SCAN, with Löwdin's projections of the states", "program": "our DFT code", "known_error": "In our tests on 61 crystals, our DFT code and VASP agreed within 0.05 eV on a centre and 1 point on a share nine times in ten, but another choice of orbitals often changes a share by 10 to 60% of itself, and typically moves a centre by 0.1 eV, or by 0.3 for an early metal's d and 0.7 for a metal's p."}, "notes": ["Our DFT code projects the states on free atoms' orbitals, made orthogonal by Löwdin's method, and our own script averages over energy, so counts and shares are approximate.", "A shell's centre is the mean energy of the middle 80% of its filled states, over all its element's atoms, and its marks are the means around their 10% and 90% points. Its count includes its share of the bonds, so a formally empty shell has one too.", "What a shell has below the lowest energy that is counted, as in the 2s bands of N, O and F, is left out, so its count can be short.", "Energies are from the valence-band top, and states are counted down to −12 eV, or −17 for Rb 4p. A shell may have gaps between its marks, so its centre is a mean and needn't be a level. Weight in a distant band can pull a mark far out, and the centre too.", "The shares of the highest filled and the lowest empty state are means over any states that are degenerate with them. Those within 0.3 eV can differ, since a flatter band nearby can outweigh that state.", "The rest of the states lies in shells that aren't named, such as most elements' outer s, or in no orbital, as between the atoms. Most metals' empty p shells aren't projected on, so their neighbours' counts and shares take in part of that weight.", "These states are calculated without spin–orbit coupling, which would split Rb 4p.", "The remaining notes are on the crystal's structure and ground state.", "Nearly all the compounds of Fr from which the hull is built are copies of like elements' compounds, so a missing competing phase is likelier than usual.", "r²SCAN can choose the wrong magnetic order, or give one to a crystal that really has none."], "caution": "The crystal's structure or ground state is in some doubt; see the notes after the results.", "structure": {"cell": {"a": 9.208}, "sites": [["Fr", "8c", 0.25, 0.25, 0.25], ["Rb", "4a", 0, 0, 0], ["Cu", "4b", 0.5, 0.5, 0.5], ["F", "24e", 0.2933, 0, 0]], "relaxed_in": "r²SCAN", "starting_structure": "a guess, made by putting other elements into another crystal's structure, with its cell estimated from like compounds, by learned potentials and a fit to DFT's volumes"}, "values": {"filled_shells": {"Rb 4p": {"electrons_per_atom": 6.0, "centre_eV": -7.71, "lower_mark_eV": -7.8, "upper_mark_eV": -6.9}, "Cu 3d": {"electrons_per_atom": 8.7, "centre_eV": -2.93, "lower_mark_eV": -5.0, "upper_mark_eV": -0.4}, "F 2p": {"electrons_per_atom": 5.7, "centre_eV": -1.5, "lower_mark_eV": -3.7, "upper_mark_eV": -0.5}}, "shares_within_0.3_eV_of_the_valence_band_top_percent": {"F 2p": 69, "Cu 3d": 27, "the rest": 3}, "shares_within_0.3_eV_of_the_conduction_band_bottom_percent": {"Cu 3d": 57, "F 2p": 40, "the rest": 3}, "shares_of_the_highest_filled_state_percent": {"F 2p": 70, "Cu 3d": 27, "the rest": 3}, "shares_of_the_lowest_empty_state_percent": {"Cu 3d": 57, "F 2p": 39, "the rest": 4}}, "ground_state": {"method": "r²SCAN", "program": "our DFT code", "energy_above_hull_meV_per_atom": 0, "magnetic_order": "antiferromagnetic"}, "notes_on_the_results": {"notes": ["The highest energy at which Rb 4p holds most of the states is −7.66 eV, and the next band begins 2.55 eV above that.", "The remaining notes are on the crystal's structure and ground state.", "Without a U, the gap in r²SCAN of a compound with moments on an open d shell can be several times too narrow."]}, "run_times": {"this_property": ["Our DFT code, r²SCAN single point with density of states (20 atoms, 5×5×5 k-mesh, 10×10×10 k-mesh for the density of states, spin-polarised): 41 s on 16 vCPUs (AMD EPYC)."]}}